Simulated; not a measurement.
{"material": "P-6m2 NbN(10-10) on R-3m KNdS₂(10-14)", "family": "metals on semiconductors and insulators", "design": {"substrate": "KNdS2", "film": "NbN P-6m2", "fit": 1}, "method": "One abrupt interface between two stoichiometric slabs in vacuum, at 0 K, with the film strained to the substrate. Indices are on the axes of each space group's standard setting. Each crystal was relaxed beforehand in r²SCAN+rVV10 in VASP. The learned potential PET-MAD ranked its faces and endings, and with D3 chose the arrangement, and but for magnetic metals and some other magnets set the film's thinning and inner displacements and each slab's far face, which DFT holds as they are. r²SCAN+rVV10 in our DFT code (PAW, 480 eV, dipole correction) relaxed up to 6 Å on each side of the interface, and the same atoms of each slab alone, for up to three pairs of endings. The values are those of the pair with the highest work of separation less the cost of its two cuts, which is the potential's less what the bare slabs gain in DFT. Band edges are those of the unstrained bulk crystals in HSE06, plus any spin–orbit shift from r²SCAN in VASP, lined up by the atoms' potentials in each slab's middle, and followed to the interface along any field there.", "check_against_measurements": {"summary": "The barriers were compared with published measurements on 249 pairs, whatever face was measured and with a pair's two barriers related by its measured gap, and were 0.45 eV off for electrons and 0.53 for holes (root mean square), with the largest misses on wide gaps. Their differences between two substrates under one metal beat predicting none, though for electrons only narrowly without the gaps of over 5 eV, but those between two metals on one substrate didn't: they were 0.44 eV off against 0.38, though 70% of those measured at 0.2 eV or more had the right sign. The works were compared with those of 62 pairs, mostly from liquid drops on ceramics or glass and then raised by 28% (the median by which the solid metals' calculated surface energies exceed their liquids' measured surface tensions), and were 0.76 J/m² too high on average, most of all on nitrides, SiC and diamond, and their differences were worse than predicting none (1.04 against 0.54 J/m²). The dipole is unchecked. Where two metals' barriers were calculated to differ by 0.65 eV or more, the measured difference was typically a third of that, so a ranking of metals is the calculation's, and may not hold in real contacts. The 25 electron barriers that were calculated at 0.6 eV or less, with 1.5 eV or more for holes, were 0.5 eV too low on average. About a fifth of the library was added after this comparison: most of its magnets, ordered alloys and semimetals, every crystal of over 24 atoms, and those with Pr, Nd or a noble gas. Eleven electron barriers with those metals, seven of them Cr's, were then 0.77 eV off, or 0.43 without Cr on BN, which was 2.2 eV too low. Three more were stopped unfinished.", "properties": {"electron barrier": {"bar": "missed, with an error in a change of substrate of 0.63 eV, against a bar of 0.40 and 1.31 for predicting no change", "least_change_taken_as_resolved": "0.65 eV"}, "hole barrier": {"bar": "missed, with an error in a change of substrate of 0.80 eV, against a bar of 0.40 and 1.71 for predicting no change", "least_change_taken_as_resolved": "0.8 eV"}}, "failed": {"a barrier's change between two metals on one substrate": "an error of 0.44 eV, against a bar of 0.40 and 0.38 for predicting no change", "work of separation": "an error in a change of 1.04 J/m², against a bar of 0.45 and 0.54 for predicting no change"}}, "warnings": ["The 4f electrons of Nd are held in the core, as for a trivalent atom, by pslibrary's PAW files with an added f projector that was set by agreement with VASP.", "In real KNdS₂, 4f levels can lie inside this gap, which may then be narrower, and neither code has them.", "Nothing tests how far the two crystals would react in time, or whether this interface could be grown. Other faces, endings or oxygen contents can give very different values."], "caution": "Some of these results are doubtful; see the notes after them.", "substrate": {"formula": "KNdS2", "space_group": "R-3m", "lattice_lengths_A": [4.172, 4.172, 21.868], "face": "(10-14)", "cells_in_the_ending": 1, "outer_planes_before_relaxing": "KNdS, S at 0.3 Å", "on_the_relaxed_bare_face": "each element's outermost atom lies at a depth of 0.0 Å for K, 0.0 Å for S and 0.3 Å for Nd", "hse06_gap_eV": 3.07, "r2scan_rvv10_gap_without_spin_orbit_coupling_eV": 2.53, "spin_orbit_coupling_included": true, "bare_ionisation_energy_eV": 5.38, "bare_electron_affinity_eV": 2.31}, "film": {"formula": "NbN", "space_group": "P-6m2", "lattice_lengths_A": [2.948, 2.948, 2.873], "face": "(10-10)", "cells_in_the_ending": 1, "outer_planes_before_relaxing": "N, Nb at 0.9 Å, N at 2.6 Å", "on_the_relaxed_bare_face": "each element's outermost atom lies at a depth of 0.0 Å for N and 0.6 Å for Nb", "note": "The lattice lengths are the unstrained crystal's, and the bare levels the strained film's.", "bare_work_function_eV": 5.58}, "fit": "9 cells of NbN(10-10) on 2 of KNdS₂(10-14), with [0001] along [1-210], in 72.9 Å² and 138 atoms; the film is strained by −1.2% and −3.2% in the plane and +1.2% along its normal", "values": {"electron_barrier_eV": 1.66, "hole_barrier_eV": 1.42, "work_of_separation_J_per_m2": 0.78, "shortest_distance_across_A": 2.34, "interface_dipole_eV": 1.61}, "standard_errors": {}, "definitions": {"electron_barrier_eV": "The substrate's conduction edge less the Fermi level.", "hole_barrier_eV": "The Fermi level less the substrate's valence edge.", "work_of_separation_J_per_m2": "The energy to part the interface into two relaxed slabs, with the film still strained.", "shortest_distance_across_A": "The shortest distance between an atom of the substrate and one of the film.", "interface_dipole_eV": "How far joining raises the film's levels against the substrate's, from where a common vacuum level puts them."}, "search": ["the learned potential PET-MAD, with D3's dispersion, relaxed 32 placings, and has a work of separation of 0.72 J/m² for this one", "KNdS₂ ends, before relaxing and in one cell of its face, in KNdS, S at 0.3 Å", "NbN ends, before relaxing and in one cell of its face, in N, Nb at 0.9 Å, N at 2.6 Å", "the potential has no spin, and was given La in place of Nd"], "other_endings": [], "bonding": "shortest distance across 2.34 Å (Nb–S, the film's atom first); contacts within 1.17 times their covalent radii and 0.7 Å of both atoms' shortest: Nb–S 1.4 per nm² at 2.34 Å, N–Nd 2.7 per nm² at 2.82–2.83 Å, N–K 2.7 per nm² at 3.07–3.08 Å, Nb–K 2.7 per nm² at 3.59 Å", "structure": {"cell_A": [[8.344, 0.0, 0.0], [0.0, 8.737, 0.0], [0.0, 0.0, 43.2]], "symbols": "S K Nd S S K Nd S S K Nd S S K Nd S S K Nd S S K Nd S S K Nd S S K Nd S S K Nd S S K Nd S S K Nd S S K Nd S Nb N Nb N Nb N Nb N Nb N Nb N Nb N Nb N Nb N Nb N Nb N Nb N Nb N Nb N Nb N Nb N Nb N Nb N Nb N Nb N Nb N Nb N Nb N Nb N Nb N Nb N Nb N Nb N Nb N Nb N Nb N Nb N Nb N Nb N Nb N Nb N Nb N Nb N Nb N Nb N Nb N Nb N Nb N Nb N Nb N", "substrate_atoms": 48, "positions_from_the_learned_potential_A": [[0.0, 1.05, 7.01], [2.09, 7.38, 7.07], [2.09, 2.89, 7.27], [0.0, 4.92, 7.31], [2.09, 3.07, 10.08], [8.34, 0.68, 10.19], [8.34, 5.09, 10.18], [2.08, 7.04, 10.34], [0.0, 5.18, 13.11], [2.09, 2.76, 13.27], [2.09, 7.13, 13.27], [0.0, 0.34, 13.43], [2.09, 7.17, 16.13], [0.0, 4.75, 16.28], [0.0, 0.38, 16.28], [2.09, 2.33, 16.44], [8.34, 0.45, 19.17], [2.09, 6.8, 19.31], [2.09, 2.45, 19.39], [8.34, 4.42, 19.48], [2.09, 2.55, 22.17], [0.0, 0.14, 22.48], [0.03, 4.57, 22.45], [2.09, 6.45, 22.31], [4.17, 1.05, 7.01], [6.26, 7.38, 7.07], [6.26, 2.89, 7.27], [4.17, 4.92, 7.31], [6.26, 3.07, 10.08], [4.17, 0.68, 10.19], [4.17, 5.09, 10.18], [6.25, 7.04, 10.34], [4.17, 5.18, 13.11], [6.26, 2.76, 13.27], [6.26, 7.13, 13.27], [4.17, 0.34, 13.43], [6.26, 7.17, 16.13], [4.17, 4.75, 16.28], [4.17, 0.38, 16.28], [6.26, 2.33, 16.44], [4.18, 0.45, 19.17], [6.26, 6.81, 19.41], [6.26, 2.46, 19.41], [4.18, 4.42, 19.48], [6.26, 2.6, 22.21], [4.19, 0.14, 22.49], [4.15, 4.57, 22.46], [6.27, 6.42, 22.52], [6.29, 6.08, 36.19], [7.68, 7.53, 35.31], [6.29, 7.53, 33.61], [7.68, 0.25, 32.74], [6.29, 6.08, 31.02], [7.68, 7.54, 30.15], [6.29, 7.52, 28.42], [7.67, 0.25, 27.59], [6.29, 0.25, 25.84], [7.71, 7.57, 25.17], [6.29, 3.17, 36.19], [7.68, 4.62, 35.31], [6.29, 4.62, 33.61], [7.68, 6.08, 32.74], [6.29, 3.17, 31.02], [7.68, 4.62, 30.15], [6.29, 4.63, 28.4], [7.67, 6.07, 27.53], [6.28, 6.1, 25.63], [7.72, 4.6, 25.07], [6.29, 0.25, 36.19], [7.68, 1.71, 35.31], [6.29, 1.71, 33.61], [7.68, 3.17, 32.74], [6.29, 0.25, 31.02], [7.68, 1.71, 30.15], [6.29, 1.72, 28.44], [7.67, 3.17, 27.55], [6.29, 3.14, 25.75], [7.69, 1.68, 25.17], [0.72, 6.08, 36.19], [2.11, 7.53, 35.31], [0.72, 7.53, 33.61], [2.11, 0.25, 32.74], [0.72, 6.08, 31.02], [2.12, 7.54, 30.15], [0.72, 7.52, 28.45], [2.11, 0.25, 27.62], [0.73, 0.25, 25.88], [2.11, 7.56, 25.25], [0.72, 3.17, 36.19], [2.11, 4.62, 35.31], [0.72, 4.62, 33.61], [2.11, 6.08, 32.74], [0.72, 3.17, 31.02], [2.12, 4.62, 30.15], [0.72, 4.62, 28.43], [2.11, 6.07, 27.58], [0.73, 6.09, 25.81], [2.11, 4.6, 25.15], [0.72, 0.25, 36.19], [2.11, 1.71, 35.31], [0.72, 1.71, 33.61], [2.11, 3.17, 32.74], [0.72, 0.25, 31.02], [2.12, 1.71, 30.15], [0.72, 1.71, 28.45], [2.11, 3.17, 27.59], [0.73, 3.14, 25.83], [2.11, 1.68, 25.24], [3.51, 6.08, 36.19], [4.89, 7.53, 35.31], [3.5, 7.53, 33.61], [4.89, 0.25, 32.74], [3.51, 6.08, 31.02], [4.9, 7.54, 30.15], [3.51, 7.52, 28.45], [4.9, 0.25, 27.59], [3.5, 0.25, 25.88], [4.86, 7.58, 25.17], [3.51, 3.17, 36.19], [4.89, 4.62, 35.31], [3.5, 4.62, 33.61], [4.89, 6.08, 32.74], [3.51, 3.17, 31.02], [4.9, 4.62, 30.15], [3.51, 4.62, 28.43], [4.9, 6.07, 27.53], [3.5, 6.09, 25.82], [4.85, 4.59, 25.07], [3.51, 0.25, 36.19], [4.89, 1.71, 35.31], [3.5, 1.71, 33.61], [4.89, 3.17, 32.74], [3.51, 0.25, 31.02], [4.9, 1.71, 30.15], [3.51, 1.71, 28.45], [4.9, 3.17, 27.55], [3.5, 3.14, 25.83], [4.88, 1.68, 25.18]], "relaxed_positions_A": [[0.0, 1.05, 7.01], [2.09, 7.38, 7.07], [2.09, 2.89, 7.27], [0.0, 4.92, 7.31], [2.09, 3.07, 10.08], [8.34, 0.68, 10.19], [8.34, 5.09, 10.18], [2.08, 7.04, 10.34], [0.0, 5.18, 13.11], [2.09, 2.76, 13.27], [2.09, 7.13, 13.27], [0.0, 0.34, 13.43], [2.09, 7.17, 16.13], [0.0, 4.75, 16.28], [0.0, 0.38, 16.28], [2.09, 2.33, 16.44], [8.35, 0.41, 19.14], [2.09, 6.73, 19.26], [2.09, 2.36, 19.27], [8.34, 4.31, 19.48], [2.09, 2.38, 22.1], [0.05, 0.02, 22.41], [0.11, 4.3, 22.31], [2.09, 6.23, 22.28], [4.17, 1.05, 7.01], [6.26, 7.38, 7.07], [6.26, 2.89, 7.27], [4.17, 4.92, 7.31], [6.26, 3.07, 10.08], [4.17, 0.68, 10.19], [4.17, 5.09, 10.18], [6.25, 7.04, 10.34], [4.17, 5.18, 13.11], [6.26, 2.76, 13.27], [6.26, 7.13, 13.27], [4.17, 0.34, 13.43], [6.26, 7.17, 16.13], [4.17, 4.75, 16.28], [4.17, 0.38, 16.28], [6.26, 2.33, 16.44], [4.18, 0.41, 19.14], [6.26, 6.74, 19.22], [6.26, 2.36, 19.33], [4.18, 4.31, 19.48], [6.26, 2.47, 22.13], [4.13, 0.02, 22.42], [4.08, 4.3, 22.31], [6.27, 6.3, 22.31], [6.28, 6.09, 36.26], [7.67, 7.54, 35.37], [6.28, 7.54, 33.68], [7.67, 0.26, 32.81], [6.28, 6.09, 31.09], [7.67, 7.54, 30.22], [6.28, 7.51, 28.49], [7.66, 0.25, 27.63], [6.28, 0.27, 25.88], [7.67, 7.55, 25.14], [6.28, 3.17, 36.26], [7.67, 4.63, 35.37], [6.28, 4.63, 33.68], [7.67, 6.09, 32.81], [6.28, 3.17, 31.09], [7.67, 4.63, 30.22], [6.28, 4.66, 28.47], [7.74, 6.08, 27.7], [6.28, 6.16, 24.65], [7.7, 4.63, 25.01], [6.28, 0.26, 36.26], [7.67, 1.72, 35.37], [6.28, 1.72, 33.68], [7.67, 3.17, 32.81], [6.28, 0.26, 31.09], [7.67, 1.72, 30.22], [6.28, 1.73, 28.48], [7.65, 3.2, 27.59], [6.28, 3.18, 25.81], [7.67, 1.71, 25.21], [0.72, 6.09, 36.26], [2.11, 7.54, 35.37], [0.72, 7.54, 33.68], [2.11, 0.26, 32.81], [0.72, 6.09, 31.09], [2.11, 7.54, 30.22], [0.72, 7.54, 28.52], [2.11, 0.26, 27.67], [0.72, 0.26, 25.94], [2.11, 7.53, 25.34], [0.72, 3.17, 36.26], [2.11, 4.63, 35.37], [0.72, 4.63, 33.68], [2.11, 6.09, 32.81], [0.72, 3.17, 31.09], [2.11, 4.63, 30.22], [0.72, 4.63, 28.51], [2.11, 6.08, 27.65], [0.68, 6.08, 25.93], [2.11, 4.63, 25.28], [0.72, 0.26, 36.26], [2.11, 1.72, 35.37], [0.72, 1.72, 33.68], [2.11, 3.17, 32.81], [0.72, 0.26, 31.09], [2.11, 1.72, 30.22], [0.71, 1.72, 28.5], [2.11, 3.17, 27.65], [0.72, 3.16, 25.9], [2.11, 1.7, 25.34], [3.5, 6.09, 36.26], [4.89, 7.54, 35.37], [3.5, 7.54, 33.68], [4.89, 0.26, 32.81], [3.5, 6.09, 31.09], [4.89, 7.54, 30.22], [3.5, 7.54, 28.52], [4.91, 0.25, 27.63], [3.5, 0.26, 25.94], [4.89, 7.55, 25.14], [3.5, 3.17, 36.26], [4.89, 4.63, 35.37], [3.5, 4.63, 33.68], [4.89, 6.09, 32.81], [3.5, 3.17, 31.09], [4.89, 4.63, 30.22], [3.5, 4.63, 28.52], [4.83, 6.08, 27.7], [3.54, 6.08, 25.94], [4.86, 4.63, 25.01], [3.5, 0.26, 36.26], [4.89, 1.72, 35.37], [3.5, 1.72, 33.68], [4.89, 3.17, 32.81], [3.5, 0.26, 31.09], [4.89, 1.72, 30.22], [3.51, 1.72, 28.51], [4.91, 3.2, 27.59], [3.5, 3.16, 25.9], [4.9, 1.71, 25.21]], "largest_force_eV_per_A": 0.034}, "notes_on_the_results": {"known_limit": "Against measurements of liquid metals on crystals with a gap, this method's works of separation did worse than predicting no change. They are those of ideal, clean faces, and can be many times the measured ones, above all on diamond, SiC and nitrides. ", "warnings": ["The joined cell has rearranged, moving an atom of Nb in NbN by 1.3 Å, and another search could end elsewhere."]}, "run_times": ["structure search with the learned potential PET-MAD and D3 (138 atoms): 210 s on 16 vCPUs (AMD EPYC).", "r²SCAN+rVV10 potentials and edges of a bulk crystal in our DFT code (4 atoms): 8 s on 16 vCPUs (Intel Xeon).", "HSE06 band edges of a bulk crystal in our DFT code (4 atoms): 13 s on 16 vCPUs (AMD EPYC).", "r²SCAN+rVV10 relaxation of a slab in our DFT code, 3 runs (48 to 138 atoms): 30 to 417 s each on 16 vCPUs (AMD EPYC).", "r²SCAN+rVV10 single point of a slab in our DFT code, 3 runs (48 to 138 atoms): 36 to 247 s each on 16 vCPUs (AMD EPYC, Intel Xeon)."]}